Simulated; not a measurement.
{"film": "amorphous In–Ga–Zn oxide (In:Ga:Zn = 2:3:1)", "defect": "an added N₂ molecule", "series": "N₂ molecules in amorphous In–Ga–Zn oxide (In:Ga:Zn = 2:3:1), from site to site", "method": "Plane-wave PAW DFT in our DFT code, at the one k-point (¼, ¼, ¼) and at the film's own fixed lattice. r²SCAN found the structures, with the middle of a smooth cutoff at 330 eV in the searches and then at 540 eV. HSE06, DD-PBE0 and HISS are single points at those structures, at 510 eV. DD-PBE0 has 1/ε∞ = 0.282 of exact exchange, by the film's calculated ε∞, and HISS is a double range-separated hybrid. An even number of electrons was relaxed without spin, and then tested for a lower magnetic state in r²SCAN, but not in the hybrids. \"HSE06, relaxed\" is no single point, but has each structure converged again in HSE06. At each charge DFT relaxed starting structures about the site. Where a first round of those gave a form of the wanted sort, with an even number of electrons, a learned potential proposed more. The lowest form of that sort was taken, which needn't be the lowest in the cell. Where hops were searched, it then settled, step by step, into any lower minimum that it reaches with its charge kept, either over less than 0.2 eV or, if that minimum is no hop away, by a way no higher than its lowest hop. The film wasn't annealed about it. Only whole, neutral N₂ was searched. The first starts lay within about 3.5 Å of the chosen O, and were followed wherever they relaxed to. No dispersion correction was added, which would lower a molecule's energy in the film. Its turning and rattling are treated as harmonic vibrations, which is crude in a wide void. A formation energy counts from the free molecule at rest. The edges are from a 2×2×2 mesh through Γ. Electrons that spread over more than a quarter of the atoms are the band's, and give no value. Atoms' charges and spins, lengths and harmonic wavenumbers are r²SCAN's, the last with all but the defect's own atoms held. A free energy adds the ideal gases, those atoms' modes and an O₂'s spin states, less the chosen O's three modes for each O of the film that those atoms include or replace, and no other change in the film's vibrations or edges. To see whether the glass itself had relaxed, each of r²SCAN's forms was undone and relaxed, which can miss a gain. A form one hop away wasn't, and may include one. It's the end of a hop that was recorded, and others may end lower. In, Ga and Zn count as bonded to O, F or N within 2.65, 2.35 and 2.5 Å, and to Cl within 0.35 more. Two anions are bonded within 2.1 Å, or 2.3 with Cl. A metal's count of O leaves out an added O₂. Its bond to O is broken or made if it passes that length by 0.15 Å on both sides. Coordinates are in Å from the middle of the defect's anions, or from the O that has most of a lone hole, as are a form's distances to the chosen site and to other forms. The film's change leaves out any atom that is added or taken out, with its bonds.", "film's_making": "The film is modelled by 8 cubic, periodic and stoichiometric cells of 174 atoms, with no surface and no hydrogen of their own. A learned potential cooled each from a melt, at 10 K/ps from 1,900 to 700 K, at no pressure. r²SCAN relaxed the cells to zero pressure, though a cube keeps a shear stress of about 1 GPa, and aged them: it put a vacancy (neutral, and +2) or a proton at each O, or a hydride beside each metal atom, relaxed, undid that and relaxed again, and kept any form that was over 0.04 eV lower with no O–O or metal–metal bond. A wider search can still find lower ones. A sputtered or ALD film isn't made so, and its structure may differ.", "known_errors": "At 30 sites of ten such defects in three compositions, r²SCAN's search was repeated with up to twice the starts and other random shakes. Of their 55 forms, 51 kept their energy within 0.05 eV. The other four differed by 0.3 to 0.5 eV (20 to 35% of r²SCAN's mean gap), two each way, so a search can miss a lower form. In cells four times as large, relaxed again in r²SCAN at the lower cutoff and with no new search, 55 formation energies moved by 0.13 eV, and 39 levels by 0.12 (root mean squares; both about 9% of that gap). Those of charged added O, of two holes and of two trapped electrons moved by up to 0.5. At the same structures, 16 r²SCAN levels differed in VASP by 0.04 eV, and 47 formation energies by 0.08 (root mean squares; 3 and 6% of that gap).", "lab_check": "No energy or level of this defect in an amorphous film was compared with a measurement, so those and their trends with composition are unchecked.", "cell": {"atoms": "In24 Ga36 Zn12 O102", "side_Å": 13.13, "film's_density_g/cm³": 5.81}, "site": "cell 6, site 112, an O that was chosen beside its cell's widest void", "cell's_gap_eV": {"r²SCAN": 1.62, "HSE06": 2.73, "DD-PBE0": 3.75, "HISS": 3.71, "HSE06, relaxed": 2.79}, "charges": [{"charge": "0", "starting_structures": "27", "it_is": "an N₂ molecule", "bonds": ["N–N at 1.093 Å"], "its_anions": [{"atom": "N", "its_metals_(and_how_many_O_each_has)": "none", "Bader_charge_e": -0.03}, {"atom": "N", "its_metals_(and_how_many_O_each_has)": "none", "Bader_charge_e": 0.0}], "from_the_chosen_site_Å": 3.0, "film's_change": {"furthest_move": "O by 0.05 Å"}, "atoms_within_3.5_Å_xyz": "N -0.37 0.26 -0.32; N 0.37 -0.26 0.32; O -0.65 1.37 2.64; O 2.78 0.83 -0.97; O 2.03 -1.91 -1.56; O -0.65 -3.16 -0.11; Ga -1.44 2.58 1.42; O -0.22 3.32 0.20; O -0.66 -1.80 -2.74", "its_own_atoms'_wavenumbers_cm⁻¹": [2414, 142, 136, 124, 89, 44], "formation_energy_eV": {"r²SCAN": -0.02, "HSE06": 0.21, "DD-PBE0": 0.2, "HISS": 0.17, "HSE06, relaxed": 0.21}, "to_add_for_a_free_energy_eV": {"against": "1 bar of N₂", "100 °C": 0.5}}], "note_on_the_runs": "A run of rough relaxations has up to four, with the time of all and the steps of the longest.", "run_times": ["rough r²SCAN relaxations of a search, in our DFT code, 9 runs (174 to 176 atoms): 66 to 1,269 s each on 4 vCPUs (AMD EPYC, Intel Xeon).", "relaxations with a learned potential, and not DFT (176 atoms): 6 s on one shared H100.", "r²SCAN relaxation and single point, in our DFT code, 2 runs (174 to 176 atoms): 164 to 644 s each on 8 vCPUs (AMD EPYC, Intel Xeon).", "single points in HSE06, DD-PBE0, HISS, with the search for lower states, in our DFT code, 2 runs (174 to 176 atoms): 44 to 59 s each on one H100.", "HSE06 relaxation and single point, in our DFT code, 2 runs (174 to 176 atoms): 29 to 30 s each on one H100.", "r²SCAN force constants by finite differences, in our DFT code, 2 runs (174 to 176 atoms): 253 to 768 s each on 8 vCPUs (AMD EPYC).", "the molecule N₂ in each method, with its modes, in our DFT code (2 atoms): 356 s on 8 vCPUs (Intel Xeon).", "single points in r²SCAN, HSE06, DD-PBE0, HISS, with the search for lower states, in our DFT code (174 atoms): 141 s on one H100.", "single points in HSE06, with the search for lower states, in our DFT code (174 atoms): 43 s on one H100."]}